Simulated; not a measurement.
{"material": "P-3m1 SrMg₂N₂(0001) on P-3m1 GeSb₄Te₇(0001)", "family": "junctions of semiconductors and insulators", "design": {"substrate": "GeSb4Te7", "film": "SrMg2N2", "fit": 1}, "method": "Our DFT code. r²SCAN+rVV10 with PAW at 480 eV and a dipole correction, on two stoichiometric slabs that meet at one interface, in vacuum. A metal's slab is about 12 Å thick, and another's about 18 to 22 Å, or less in the densest crystals. The learned potential PET-MAD, with D3, thins the strained film, relaxes each slab's far face, and searches the placings of a few stored endings. It moves a magnetic metal, and some other magnets, only as a whole, and those thin as a usual metal does. For up to three pairs of endings, DFT then relaxes up to 6 Å on each side of the interface, with the rest of the film rigid, and the same atoms of each slab alone. The values are those of the pair with the highest work of separation less the cost of its two cuts, which is the potential's less what the bare slabs gain in DFT. Band edges are the unstrained bulk crystals' in HSE06, plus spin–orbit shifts from r²SCAN in VASP where an element is as heavy as Cu (in a magnet, only with Se, Br, Te or I). They are lined up by the atoms' potentials in each slab's middle, and followed to the interface along any field there. Where a metal's carriers enter r²SCAN's own bands, they are read just behind the relaxed atoms. The crystals were relaxed once beforehand in VASP's r²SCAN+rVV10, and PET-MAD ranked their faces.", "check_against_measurements": {"summary": "The valence offsets were compared with published measurements on 103 pairs, whatever face was measured, and the conduction offsets on 40, many of them derived from measured gaps. They were 0.91 and 0.93 eV off (root mean square). Half of the valence offsets were within 0.38 eV, but 19 missed by over 1 eV, and the worst by 3.9 eV. Sorted afterwards, those with a face that is said to be made neutral by a partly filled plane, or with a warning of a field, did no better than predicting no change, and those with a gap of over 6 eV were about 1.2 eV off. The work and the dipole are unchecked. About a fifth of the library was added after this comparison: most of its magnets, ordered alloys and semimetals, every crystal of over 24 atoms, and those with Pr, Nd or a noble gas.", "properties": {"valence offset": {"bar": "missed, with a mean error in a change of 0.92 eV, against a bar of 0.35 and 1.76 for predicting no change", "least_change_taken_as_resolved": "0.95 eV"}, "conduction offset": {"bar": "missed, with a mean error in a change of 0.70 eV, against a bar of 0.35 and 1.42 for predicting no change", "least_change_taken_as_resolved": "0.95 eV"}}}, "no_result": "The band edges of bulk GeSb₄Te₇ couldn't be calculated, so no DFT was run on the interface. The electrons did not reach self-consistency.", "run_times": ["structure search with the learned potential PET-MAD and D3 (96 atoms): 130 s on 16 vCPUs (AMD EPYC).", "r²SCAN+rVV10 potentials and edges of a bulk crystal in our DFT code, 2 runs (5 to 12 atoms): 6 to 17 s each on 16 vCPUs (AMD EPYC).", "HSE06 band edges of a bulk crystal in our DFT code, 2 runs (5 to 12 atoms): 9 to 36 s each on 16 vCPUs (AMD EPYC, Intel Xeon)."]}